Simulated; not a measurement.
{"formula": "Gd2Pd2O7", "space_group": "Fd-3m", "property": "magnetic ground state among collinear orders", "method": {"name": "r²SCAN", "program": "dft", "known_error": "On compounds whose moments are Gd's in our tests, it told rightly whether a magnet has a net moment or is an antiferromagnet in 74 of 88, and gave a net moment to 14 of the 68 antiferromagnets. Its competing phases and elements may have used any of our builds. Put on one zero, their energies agreed within 0.13 meV per atom in nine of ten, but about one magnetic run in fifty ended in another state."}, "notes": ["The moments are spins alone, and a site's is that within a sphere whose radius is about 0.4 of its atom's shortest bond.", "The gap in r²SCAN is typically 20 to 30% too narrow, by our tests."], "caution": "Some of these results are doubtful; see the notes after them.", "structure": {"origin_choice": 2, "cell": {"a": 10.233}, "sites": [["Gd", "16c", 0, 0, 0], ["Pd", "16d", 0.5, 0.5, 0.5], ["O", "8a", 0.125, 0.125, 0.125], ["O", "48f", 0.4139, 0.125, 0.125]], "relaxed_in": "r²SCAN", "starting_structure": "a guess, made by putting other elements into another crystal's structure, and relaxing or resizing it with learned potentials"}, "values": {"magnetic_order": "antiferromagnetic", "kind_of_order_is_decided_in_this_method": true, "net_moment_μB_per_formula_unit": 0.0, "site_moments_μB": {"Gd": [6.82, -6.82]}, "list_of_orders": [{"order": "spins opposed in 2/3 of the Gd–Gd pairs at 3.62 Å and 1/3 at 6.27 Å", "energy_meV_per_magnetic_atom": -2.9}, {"order": "the ground state's order (spins opposed in 2/3 of the Gd–Gd pairs at 3.62 Å and 2/3 at 6.27 Å)", "energy_meV_per_magnetic_atom": -2.9}, {"order": "spins opposed in half of the Gd–Gd pairs at 3.62 Å and half at 6.27 Å", "energy_meV_per_magnetic_atom": -2.2}, {"order": "spins opposed in 1/3 of the Gd–Gd pairs at 3.62 Å and 2/3 at 6.27 Å", "energy_meV_per_magnetic_atom": -1.5}, {"order": "parallel spins", "energy_meV_per_magnetic_atom": 0}]}, "ground_state": {"method": "r²SCAN", "program": "dft", "energy_above_hull_meV_per_atom": 0}, "notes_on_the_results": {"notes": ["By their coarse meshes of k-points, the list's energies can be several meV off.", "Spins are opposed in 2/3 of the Gd–Gd pairs at 3.62 Å. The spins form alternating (100) layers, 2.6 Å apart.", "This is the lowest state found from five collinear starts. The list's distances and energies, per Gd, are from rougher runs with fewer k-points, on the structure relaxed from parallel spins. With the full k-points, and relaxed only where that promised a gain, this state lies 2.9 meV per Gd below parallel spins. Relaxing this order promised next to no gain, so its structure is the one to which the parallel start relaxed."]}}